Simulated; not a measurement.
{"title": "Diffusion of Cl through MoP, as an interstitial", "series": ["Cl in conducting borides, oxides and phosphides, between the sites", "Light impurities in MoP, between the sites"], "method": "Plane-wave PAW DFT in VASP 6.6.1, in a neutral periodic cell of the ideal crystal, of fixed size, with no spin–orbit coupling. The supercells have no spin, though PBEsol tested the guest's main structures for a moment. The learned potentials PET-OMat-S 1.0 and PET-MAD-S 1.6 proposed structures and shaped the optimiser's steps, and give none of the values. r²SCAN relaxed them with quicker settings: a coarse 2×2×2 k-mesh, a smearing of 0.2 eV, a cutoff of 400 eV, and softer PAW datasets, some with fewer semicore shells. Those also gave the guest's force constants, by central differences with the host held still. Its final energies are single points at 500 eV, with the recommended or harder datasets, on a 5×5×5 mesh in the coarse mesh's density (Harris's energy), extrapolated from a smearing of 0.1 eV to none. For those each structure was given any symmetry that it had within 0.1 Å, and stretched to those datasets' lattice, which was relaxed at 800 eV. r²SCAN+rVV10, PBEsol and RPBE gave single points at those structures on the coarse mesh, stretched to each one's own lattice (for r²SCAN+rVV10 only to first order, by the pressure), and take r²SCAN's correction for the mesh and its force constants. Each relaxed its own gases and elements.", "search": "Between them the potentials found 14 forms and tried 109 paths. r²SCAN's runs on those that could matter numbered 26 for single points, 1 for relaxations and 2 for searches for saddles. Each new saddle that converged was followed down to its ends. Twenty random cases were searched again, harder and from another seed but with the same potentials. They gave no path that was over 0.02 eV (1%) lower. The guest may push out a host atom that stays near, but the crystal has no other defect. In a real film, grain boundaries are often much faster than the lattice.", "definitions": "A migration barrier is the highest saddle of the lowest path found on which the guest can travel without end in those directions, over its lowest form. Directions are on the conventional cell's three axes. The diffusivity is a lone interstitial's, from harmonic transition-state theory for each hop found, summed over the crystal's network of them. It counts only the guest's own vibrations, and leaves out the host's, tunnelling, recrossing, expansion, melting and changes of phase. The theory fails where a barrier is under a few kT, and an error of 0.1 eV is 0.75 decades at 400 °C. The activation energy and D₀ are those of the tangent to ln D against 1/kT. The permeability is the interstitials' steady flux times a film's thickness, with 1 bar of each named gas on one side and no guest on the other. It assumes a dilute solution, surfaces in equilibrium with the gases, and that no compound of the guest forms, so under a reactive gas it's only a coefficient, to be scaled down to the guest's real activity. A relaxation volume is the defect's swelling of the crystal at a fixed shape: the rise in the cell's pressure times its volume, over the bulk modulus for an even scaling of the perfect crystal. A free crystal's can differ much where the crystal is anisotropic or its atoms shift under pressure, and a small one even in sign. The strain energy is roughly what the even swelling would release, and hasn't been taken off.", "known_errors": "We found no sound measurement for this sort of guest and host, so these values are unchecked. In tests, a still finer mesh moved barriers by up to 0.04 eV (3%) in eight cases, harder datasets at 600 eV by up to 0.01 eV (1%) in six, and a self-consistent density by as much in five. The fine mesh's own correction can be 0.2 eV (about 10%), so the path that the coarse one chose may not be quite the lowest. The cell's size wasn't tested. Relaxation volumes come from the coarse mesh, and were up to 12% off for five interstitials, and probably about 20% for copper's vacancy, though one doubtful test gave 50%. A hop that seemed to lie well under the highest had only one single point, which can miss its top.", "doubts": ["Some of these results are doubtful; see the notes after them."], "host": {"name": "MoP", "structure": "WC type", "space_group": "P-6m2 (187)", "r²SCAN lattice constants, Å": [3.237, 3.237, 3.184], "r²SCAN bulk modulus, under a uniform stretch with no relaxation, GPa": 233, "supercell": "128 sites, about 13 Å or more from their images", "formation energy, eV per atom": {"r²SCAN": -0.7, "r²SCAN+rVV10": -0.72, "PBEsol": -0.76, "RPBE": -0.63}, "r²SCAN mean Bader charges, e": {"Mo": 0.76, "P": -0.76}}, "traps": "In r²SCAN, the Mo vacancy binds this guest by 3.61 eV. In r²SCAN, the P vacancy binds this guest by 6.57 eV. With vacancies in equilibrium, r²SCAN has at most about 10^-26 of the guests as interstitials at 400 °C. So a measured diffusivity would be that much lower, unless the guest moves faster with vacancies, which wasn't calculated. Such traps lower the effective diffusivity, but not the steady permeation by interstitials.", "values": {"migration barrier along [0 0 1], eV": {"static": {"r²SCAN": 2.64, "r²SCAN+rVV10": 2.73, "PBEsol": 2.55, "RPBE": 2.46}, "with zero-point energies": {"r²SCAN": 2.62, "r²SCAN+rVV10": 2.7, "PBEsol": 2.52, "RPBE": 2.43}}, "migration barrier in all three dimensions, eV": {"static": {"r²SCAN": 2.75, "r²SCAN+rVV10": 2.77, "PBEsol": 2.55, "RPBE": 2.47}, "with zero-point energies": {"r²SCAN": 2.73, "r²SCAN+rVV10": 2.74, "PBEsol": 2.52, "RPBE": 2.45}}, "agreement": "r²SCAN, r²SCAN+rVV10, PBEsol and RPBE put the lowest static barrier from 2.46 to 2.73 eV, a spread of 10% of r²SCAN's value.", "diffusivity in the fastest direction": {"direction, in r²SCAN at 400 °C": "along [0 0 1]", "log₁₀ D, with D in m²/s": {"100 °C": {"r²SCAN": -41.5, "r²SCAN+rVV10": -42.4, "PBEsol": -39.8, "RPBE": -38.6}, "400 °C": {"r²SCAN": -25.5, "r²SCAN+rVV10": -25.9, "PBEsol": -24.5, "RPBE": -23.8}, "800 °C": {"r²SCAN": -18.0, "r²SCAN+rVV10": -18.3, "PBEsol": -17.4, "RPBE": -16.9}}, "activation energy at 400 °C, eV": {"r²SCAN": 2.67, "r²SCAN+rVV10": 2.74, "PBEsol": 2.55, "RPBE": 2.46}, "log₁₀ D₀ at 400 °C, with D₀ in m²/s": {"r²SCAN": -5.5, "r²SCAN+rVV10": -5.4, "PBEsol": -5.5, "RPBE": -5.4}}, "diffusivity in the slowest direction": {"direction, in r²SCAN at 400 °C": "within the (0 0 1) plane", "log₁₀ D, with D in m²/s": {"100 °C": {"r²SCAN": -42.8, "r²SCAN+rVV10": -43.0, "PBEsol": -40.1, "RPBE": -39.0}, "400 °C": {"r²SCAN": -26.3, "r²SCAN+rVV10": -26.4, "PBEsol": -24.8, "RPBE": -24.2}, "800 °C": {"r²SCAN": -18.6, "r²SCAN+rVV10": -18.7, "PBEsol": -17.7, "RPBE": -17.3}}, "activation energy at 400 °C, eV": {"r²SCAN": 2.74, "r²SCAN+rVV10": 2.76, "PBEsol": 2.54, "RPBE": 2.47}, "log₁₀ D₀ at 400 °C, with D₀ in m²/s": {"r²SCAN": -5.7, "r²SCAN+rVV10": -5.7, "PBEsol": -5.8, "RPBE": -5.7}}, "log₁₀ of the permeability in the fastest direction, in atoms m⁻¹ s⁻¹": {"under Cl₂": {"100 °C": {"r²SCAN": -105.3, "r²SCAN+rVV10": -104.5, "PBEsol": -101.3, "RPBE": -105.1}, "400 °C": {"r²SCAN": -50.4, "r²SCAN+rVV10": -49.9, "PBEsol": -48.1, "RPBE": -50.2}, "800 °C": {"r²SCAN": -24.9, "r²SCAN+rVV10": -24.5, "PBEsol": -23.4, "RPBE": -24.7}}, "under HCl and H₂": {"100 °C": {"r²SCAN": -118.6, "r²SCAN+rVV10": -117.7, "PBEsol": -114.1, "RPBE": -117.6}, "400 °C": {"r²SCAN": -58.0, "r²SCAN+rVV10": -57.4, "PBEsol": -55.4, "RPBE": -57.3}, "800 °C": {"r²SCAN": -29.8, "r²SCAN+rVV10": -29.3, "PBEsol": -28.1, "RPBE": -29.3}}}}, "the lowest form, in r²SCAN": {"form": "The guest lies 1.87 Å from the nearest site, which is one of Mo.", "guest's nearest atoms' distances, Å": {"Mo": [2.2, 2.2, 2.2], "P": [2.6, 2.6, 2.6, 2.6, 2.6, 2.6]}, "guest's Bader charge, e": -0.68, "guest's Bader volume, Å³": 12.1, "quanta of the guest's vibrations, meV": [28, 64, 64], "relaxation volume, Å³": 21.2, "strain energy of the fixed cell, eV": 0.18, "atoms around the guest (x y z from it, Å)": "Mo 1.90 -1.10 0.00; Mo -1.90 -1.10 0.00; Mo 0.00 2.20 0.00; P 0.00 -1.99 1.67; P 0.00 -1.99 -1.67; P 1.73 1.00 1.67; P 1.73 1.00 -1.67; P -1.73 1.00 1.67; P -1.73 1.00 -1.67"}, "the highest saddle for travel along [0 0 1], in r²SCAN": {"on a hop in which": "an atom of P moves 1.93 Å", "form": "The guest is on a site of P, 0.57 Å from its centre. An atom of P (2.3 Å from the guest) lies off the sites, or shares one.", "guest's nearest atoms' distances, Å": {"Mo": [2.25, 2.35, 2.35, 2.83], "P": [2.32, 2.69]}, "guest's Bader charge, e": -0.67, "guest's Bader volume, Å³": 14.6, "quanta of the guest's vibrations, meV": [35, 39, 50], "relaxation volume, Å³": 26.6, "strain energy of the fixed cell, eV": 0.28, "atoms around the guest (x y z from it, Å)": "Mo 1.68 0.97 -1.14; P -1.04 -0.60 1.99; Mo -0.10 -2.08 -1.08; Mo -1.85 0.96 -1.08; P -0.12 -0.07 -2.69; Mo 1.55 0.89 2.19; P 3.12 -0.08 0.57; P 1.49 2.74 0.57; Mo -0.06 -2.44 2.25; Mo -2.14 1.17 2.25; P 1.56 -2.94 0.52; P -1.77 2.82 0.52; P -1.75 -2.98 0.51; P -3.45 -0.03 0.51"}, "the highest saddle for travel in all three dimensions, in r²SCAN": {"on a hop in which": "the guest moves 2.29 Å and an atom of P moves 1.67 Å", "form": "The guest lies 1.51 Å from the nearest site, which is one of P. Site with no atom of its own within 0.7 Å: P (1.5 Å from the guest). An atom of P (2.1 Å from the guest) lies off the sites, or shares one.", "guest's nearest atoms' distances, Å": {"P": [2.11, 2.46, 2.57], "Mo": [2.18, 2.29, 2.64, 2.73]}, "guest's Bader charge, e": -0.78, "guest's Bader volume, Å³": 13.1, "quanta of the guest's vibrations across the path, meV": [40, 63], "relaxation volume, Å³": 22.1, "strain energy of the fixed cell, eV": 0.19, "atoms around the guest (x y z from it, Å)": "P 1.16 1.57 0.77; Mo 1.17 -1.48 -1.09; Mo -0.59 2.03 -0.89; P -0.61 -2.27 0.74; P -2.30 0.87 0.76; Mo -2.18 -1.17 -0.91; Mo 1.08 -1.11 2.25; P 1.16 0.75 -2.47; Mo -0.64 1.89 2.31; Mo -2.16 -1.09 2.26; P -2.14 0.79 -2.48; P -0.56 -2.10 -2.57; Mo 2.78 1.81 -0.93; P 2.73 -2.02 0.69"}, "path": {"about": "These hops can be repeated without end, with any steps between forms that differ by under 0.35 Å, which are taken to have no barrier and aren't listed. Energies here are r²SCAN's with the quicker settings, which can be 0.1 eV or more off, over form A, which is the lowest. A form with no energy wasn't fully relaxed in DFT, and its shape may be a learned potential's. A is in none of these hops, so the barrier includes their forms' height over it, and reaching them from A may cost more.", "forms": {"A": {"energy, eV": 0.0, "form": "The guest lies 1.87 Å from the nearest site, which is one of Mo.", "guest's nearest atoms' distances, Å": {"Mo": [2.2, 2.2, 2.2], "P": [2.6, 2.6, 2.6, 2.6, 2.6, 2.6]}}, "B": {"energy, eV": null, "form": "The guest lies 0.84 Å from the nearest site, which is one of P. Site with no atom of its own within 0.7 Å: P (0.8 Å from the guest). An atom of P (2.0 Å from the guest) lies off the sites, or shares one.", "guest's nearest atoms' distances, Å": {"P": [2.04, 2.47], "Mo": [2.26, 2.26, 2.26]}}, "C": {"energy, eV": null, "form": "The guest is on a site of P, 0.24 Å from its centre. An atom of P (2.7 Å from the guest) lies off the sites, or shares one.", "guest's nearest atoms' distances, Å": {"Mo": [2.34, 2.46, 2.46, 2.54, 2.84, 2.85], "P": [2.7, 2.99]}}, "D": {"energy, eV": null, "form": "The guest is on a site of P, 0.64 Å from its centre. An atom of P (2.4 Å from the guest) lies off the sites, or shares one.", "guest's nearest atoms' distances, Å": {"Mo": [2.26, 2.26, 2.9, 2.9, 2.9, 2.91], "P": [2.37, 2.82, 2.82]}}}, "hops": [{"from": "B", "to": "C", "in which": "an atom of P moves 1.93 Å", "top, eV": 2.64}, {"from": "C", "to": "D", "top, eV": null, "note": "No saddle was shown to join these forms. The path is a learned potential's or a straight one, which DFT checked only by single points."}, {"from": "D", "to": "C", "top, eV": null, "note": "No saddle was shown to join these forms. The path is a learned potential's or a straight one, which DFT checked only by single points."}, {"from": "C", "to": "B", "in which": "an atom of P moves 1.93 Å", "top, eV": 2.64}, {"from": "B", "to": "B", "top, eV": null, "note": "No saddle was shown to join these forms. The path is a learned potential's or a straight one, which DFT checked only by single points."}]}, "notes_on_the_results": {"doubts": ["The fixed cell holds 0.28 eV of strain with the highest saddle, and in a larger one its energy would probably be lower by half of that or more.", "At a limiting saddle it's mostly the host's atoms that move, so its prefactor assumes a quantum of 20 meV for them."]}, "run_times": ["a perfect crystal, relaxed in r²SCAN in VASP, 4 runs (1 to 4 atoms): 63 to 2,263 s each on 32 vCPUs (AMD EPYC, Intel Xeon).", "a perfect crystal, relaxed in PBEsol in VASP, 3 runs (1 to 4 atoms): 40 to 911 s each on 32 vCPUs (AMD EPYC).", "a perfect crystal, relaxed in RPBE in VASP, 3 runs (1 to 4 atoms): 49 to 3,740 s each on 32 vCPUs (AMD EPYC, Intel Xeon).", "a perfect crystal, relaxed in r²SCAN+rVV10 in VASP, 3 runs (1 to 4 atoms): 50 to 1,752 s each on 32 vCPUs (AMD EPYC).", "a reference gas, relaxed in r²SCAN in VASP, with its vibrations, 3 runs (2 atoms): 197 to 272 s each on 16 vCPUs (AMD EPYC).", "a reference gas, relaxed in PBEsol in VASP, with its vibrations, 3 runs (2 atoms): 118 to 195 s each on 16 vCPUs (AMD EPYC).", "a reference gas, relaxed in RPBE in VASP, with its vibrations, 3 runs (2 atoms): 90 to 118 s each on 16 vCPUs (AMD EPYC).", "a reference gas, relaxed in r²SCAN+rVV10 in VASP, with its vibrations, 3 runs (2 atoms): 550 to 918 s each on 16 vCPUs (AMD EPYC).", "single points in r²SCAN and r²SCAN+rVV10 in VASP, with Bader charges by critic2, and r²SCAN's levels on the fine mesh, 4 runs (128 to 129 atoms): 3,931 to 11,694 s each on 32 vCPUs (AMD EPYC, Intel Xeon).", "a PBEsol single point in VASP, on the coarse mesh, 4 runs (128 to 129 atoms): 669 to 933 s each on 16 vCPUs (AMD EPYC, Intel Xeon).", "a RPBE single point in VASP, on the coarse mesh, 4 runs (128 to 129 atoms): 1,094 to 1,371 s each on 16 vCPUs (AMD EPYC, Intel Xeon).", "a search for forms and paths with the learned potential PET-OMat-S 1.0, which only proposes structures (129 atoms): 340 s on 8 vCPUs (Intel Xeon).", "a search for forms and paths with the learned potential PET-MAD-S 1.6, which only proposes structures (129 atoms): 1,104 s on 8 vCPUs (Intel Xeon).", "the choice of the next runs, with any further paths from the learned potential PET-OMat-S 1.0, 4 runs: 1 to 3 s each on 4 vCPUs (AMD EPYC, Intel Xeon).", "a r²SCAN single point in VASP, to screen a proposed structure, 26 runs (129 atoms): 603 to 2,227 s each on 16 vCPUs (AMD EPYC, Intel Xeon).", "a r²SCAN relaxation in VASP, with the guest's force constants (129 atoms): 3,950 s on 32 vCPUs (Intel Xeon).", "a r²SCAN search for a saddle in VASP, with the guest's force constants and a descent to its ends, 2 runs (129 atoms): 8,874 to 10,042 s each on 32 vCPUs (AMD EPYC).", "PBEsol single points in VASP, with and without spin, 2 runs (129 atoms): 1,559 to 2,941 s each on 16 vCPUs (AMD EPYC, Intel Xeon)."]}